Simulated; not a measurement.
{"material": "Fm-3m TaC(100) on P6₃/mmc MoTe₂(0001)", "family": "metals on semiconductors and insulators", "design": {"substrate": "MoTe2", "film": "TaC", "fit": 1}, "method": "One abrupt interface between two stoichiometric slabs in vacuum, at 0 K, with the film strained to the substrate. Each crystal was relaxed beforehand in r²SCAN+rVV10 in VASP. The learned potential PET-MAD ranked its faces and endings, and with D3 chose the arrangement, and but for a ferromagnet set the film's thinning and inner displacements and each slab's far face, which DFT holds as they are. r²SCAN+rVV10 in our DFT code (PAW, 480 eV, dipole correction) relaxed up to 6 Å on each side of the interface, and the same atoms of each slab alone, for up to three pairs of endings. The values are those of the pair with the highest work of separation less what its two cuts cost in the potential. Band edges are those of the unstrained bulk crystals in HSE06, plus any spin–orbit shift from r²SCAN in VASP, lined up by the atoms' potentials in each slab's middle, and followed to the interface along any field there.", "check_against_measurements": {"summary": "The barriers were compared with published measurements on 249 pairs, whatever face was measured and with a pair's two barriers related by its measured gap, and were 0.45 eV off for electrons and 0.53 for holes (root mean square), with the largest misses on wide gaps. Their differences between two substrates under one metal beat predicting none, though for electrons only narrowly without the gaps of over 5 eV, but those between two metals on one substrate didn't: they were 0.44 eV off against 0.38, though 70% of those measured at 0.2 eV or more had the right sign. The works were compared with those of 62 pairs, mostly from liquid drops on ceramics or glass and then raised by 28% (the median by which the solid metals' calculated surface energies exceed their liquids' measured surface tensions), and were 0.76 J/m² too high on average, most of all on nitrides, SiC and diamond, and their differences were worse than predicting none (1.04 against 0.54 J/m²). The dipole is unchecked. Where two metals' barriers were calculated to differ by 0.65 eV or more, the measured difference was typically a third of that, so a ranking of metals is the calculation's, and may not hold in real contacts. The 25 electron barriers that were calculated at 0.6 eV or less, with 1.5 eV or more for holes, were 0.5 eV too low on average. About a fifth of the library was added after this comparison: most of its magnets, ordered alloys and semimetals, every crystal of over 24 atoms, and those with Pr, Nd or a noble gas. Eleven electron barriers with those metals, seven of them Cr's, were then 0.77 eV off, or 0.43 without Cr on BN, which was 2.2 eV too low. Three more were stopped unfinished.", "properties": {"electron barrier": {"bar": "missed, with an error in a change of substrate of 0.63 eV, against a bar of 0.40 and 1.31 for predicting no change", "least_change_taken_as_resolved": "0.65 eV"}, "hole barrier": {"bar": "missed, with an error in a change of substrate of 0.80 eV, against a bar of 0.40 and 1.71 for predicting no change", "least_change_taken_as_resolved": "0.8 eV"}}, "failed": {"a barrier's change between two metals on one substrate": "an error of 0.44 eV, against a bar of 0.40 and 0.38 for predicting no change", "work of separation": "an error in a change of 1.04 J/m², against a bar of 0.45 and 0.54 for predicting no change"}}, "warnings": ["Nothing tests whether the two crystals would react, or whether this interface could be grown. Other faces, endings or oxygen contents can give very different values."], "caution": "Some of these results are doubtful; see the notes after them.", "substrate": {"formula": "MoTe2", "space_group": "P6_3/mmc", "lattice_lengths_A": [3.546, 3.546, 14.239], "face": "(0001)", "cells_in_the_ending": 1, "outer_planes_before_relaxing": "Te, Mo at 1.8 Å", "hse06_gap_eV": 1.21, "spin_orbit_coupling_included": true, "bare_ionisation_energy_eV": 5.14, "bare_electron_affinity_eV": 3.93}, "film": {"formula": "TaC", "space_group": "Fm-3m", "lattice_lengths_A": [4.455, 4.455, 4.455], "face": "(100)", "cells_in_the_ending": 1, "outer_planes_before_relaxing": "TaC, TaC at 2.2 Å", "bare_work_function_eV": 3.59}, "fit": "8 cells of TaC(100) on 7 of MoTe₂(0001), with [01-1] along [1-100], in 76.2 Å² and 180 atoms; the film is strained by −1.5% and −2.5% in the plane and +0.7% along its normal", "values": {"electron_barrier_eV": 0.24, "hole_barrier_eV": 0.97, "work_of_separation_J_per_m2": 0.82, "shortest_distance_across_A": 3.07, "interface_dipole_eV": -0.57}, "standard_errors": {}, "definitions": {"electron_barrier_eV": "The substrate's conduction edge less the Fermi level.", "hole_barrier_eV": "The Fermi level less the substrate's valence edge.", "work_of_separation_J_per_m2": "The energy to part the interface into two relaxed slabs, with the film still strained.", "shortest_distance_across_A": "The shortest distance between an atom of the substrate and one of the film.", "interface_dipole_eV": "How far joining raises the film's levels against the substrate's, from where a common vacuum level puts them."}, "search": ["the learned potential PET-MAD, with D3's dispersion, relaxed 32 placings, and has a work of separation of 0.81 J/m² for this one", "MoTe₂ ends, before relaxing and in one cell of its face, in Te, Mo at 1.8 Å", "TaC ends, before relaxing and in one cell of its face, in TaC, TaC at 2.2 Å"], "other_endings": [], "bonding": "shortest distance across 3.07 Å (Ta–Te, the film's atom first); contacts within 1.17 times their covalent radii and 0.7 Å of both atoms' shortest: Ta–Te 10.5 per nm² at 3.07–3.57 Å", "structure": {"cell_A": [[0.0, 6.142, 0.0], [-12.41, -3.071, 0.0], [0.0, 0.0, 53.76]], "symbols": "Te Mo Te Te Mo Te Te Mo Te Te Mo Te Te Mo Te Te Mo Te Te Mo Te Te Mo Te Te Mo Te Te Mo Te Te Mo Te Te Mo Te Te Mo Te Te Mo Te Te Mo Te Te Mo Te Te Mo Te Te Mo Te Te Mo Te Te Mo Te Te Mo Te Te Mo Te Te Mo Te Te Mo Te Te Mo Te Te Mo Te Te Mo Te Te Mo Te Ta C Ta C Ta C Ta C Ta C Ta C Ta C Ta C Ta C Ta C Ta C Ta C Ta C Ta C Ta C Ta C Ta C Ta C Ta C Ta C Ta C Ta C Ta C Ta C Ta C Ta C Ta C Ta C Ta C Ta C Ta C Ta C Ta C Ta C Ta C Ta C Ta C Ta C Ta C Ta C Ta C Ta C Ta C Ta C Ta C Ta C Ta C Ta C", "substrate_atoms": 84, "positions_from_the_learned_potential_A": [[-8.87, 1.02, 7.27], [-10.64, 2.05, 9.06], [-8.87, 1.02, 10.85], [-10.64, 2.05, 14.33], [-8.86, 1.02, 16.12], [-10.64, 2.05, 17.92], [-8.86, 1.02, 21.45], [-10.64, 2.05, 23.24], [-8.86, 1.02, 25.04], [-10.65, 2.06, 28.54], [-8.89, 1.03, 30.34], [-10.67, 2.06, 32.14], [-5.32, 1.02, 7.27], [-7.1, 2.05, 9.06], [-5.32, 1.02, 10.85], [-7.09, 2.05, 14.33], [-5.32, 1.02, 16.12], [-7.09, 2.05, 17.92], [-5.32, 1.02, 21.45], [-7.09, 2.05, 23.24], [-5.32, 1.02, 25.04], [-7.1, 2.05, 28.55], [-5.33, 1.02, 30.34], [-7.13, 2.06, 32.12], [-7.1, 4.09, 7.27], [-8.87, -1.02, 9.06], [-7.1, 4.09, 10.85], [-8.86, -1.02, 14.33], [-7.09, 4.09, 16.12], [-8.86, -1.02, 17.92], [-7.09, 4.09, 21.45], [-8.86, -1.02, 23.24], [-7.09, 4.09, 25.04], [-8.85, -1.02, 28.54], [-7.07, 4.11, 30.34], [-8.82, -1.01, 32.13], [-1.78, 1.02, 7.27], [-3.55, 2.05, 9.06], [-1.78, 1.02, 10.85], [-3.55, 2.05, 14.33], [-1.77, 1.02, 16.12], [-3.55, 2.05, 17.92], [-1.77, 1.02, 21.45], [-3.55, 2.05, 23.24], [-1.77, 1.02, 25.04], [-3.55, 2.05, 28.55], [-1.76, 1.02, 30.34], [-3.55, 2.07, 32.1], [-3.55, 4.09, 7.27], [-5.33, -1.02, 9.06], [-3.55, 4.09, 10.85], [-5.32, -1.02, 14.33], [-3.55, 4.09, 16.12], [-5.32, -1.02, 17.92], [-3.55, 4.09, 21.45], [-5.32, -1.02, 23.24], [-3.55, 4.09, 25.04], [-5.31, -1.01, 28.53], [-3.54, 4.12, 30.34], [-5.29, -1.01, 32.14], [-10.64, -2.05, 7.27], [-0.01, 2.05, 9.06], [-10.64, -2.05, 10.85], [0.0, 2.05, 14.33], [-10.64, -2.05, 16.12], [0.0, 2.05, 17.92], [-10.64, -2.05, 21.45], [0.0, 2.05, 23.24], [-10.64, -2.05, 25.04], [-12.4, -1.02, 28.55], [-10.61, -2.05, 30.34], [-12.38, -1.0, 32.11], [-0.0, 4.09, 7.27], [-1.78, 5.12, 9.06], [-0.01, 4.09, 10.85], [-1.77, 5.12, 14.33], [0.0, 4.09, 16.12], [-1.77, 5.12, 17.92], [0.0, 4.09, 21.45], [-1.77, 5.12, 23.24], [0.0, 4.09, 25.04], [-1.77, 5.13, 28.53], [-0.01, 4.11, 30.34], [-1.78, 5.13, 32.15], [-9.67, 3.59, 46.25], [-8.12, -1.01, 46.49], [-8.12, 2.06, 44.1], [-9.67, 3.59, 44.18], [-9.67, 3.59, 41.92], [-11.22, 2.05, 41.92], [-8.12, 2.06, 39.64], [-9.67, 3.59, 39.7], [-9.67, 3.59, 37.48], [-8.11, 2.06, 37.41], [-8.1, 2.06, 35.32], [-9.67, 3.59, 35.12], [-9.67, 0.52, 46.25], [-8.12, 2.06, 46.49], [-8.12, -1.02, 44.1], [-9.67, 0.52, 44.18], [-9.67, 0.52, 41.92], [-11.22, -1.02, 41.92], [-8.12, -1.01, 39.64], [-9.67, 0.52, 39.71], [-9.67, 0.52, 37.48], [-8.13, -1.01, 37.4], [-8.13, -1.01, 35.31], [-9.67, 0.52, 35.12], [-0.36, 0.52, 46.25], [-11.22, -1.01, 46.49], [-11.22, 2.06, 44.1], [-0.36, 0.52, 44.18], [-0.36, 0.52, 41.92], [-1.91, 5.12, 41.92], [-11.22, 2.06, 39.64], [-0.36, 0.52, 39.71], [-0.36, 0.5, 37.48], [-11.22, 2.06, 37.4], [-11.21, 2.06, 35.31], [-0.36, 0.52, 35.13], [-0.36, 3.59, 46.25], [-11.22, 2.06, 46.49], [-11.22, -1.02, 44.1], [-0.36, 3.59, 44.18], [-0.36, 3.59, 41.92], [-1.91, 2.05, 41.92], [-11.22, -1.01, 39.64], [-0.36, 3.59, 39.71], [-0.36, 3.61, 37.49], [-11.23, -1.01, 37.42], [-11.24, -1.01, 35.34], [-0.36, 3.6, 35.13], [-3.46, 0.52, 46.25], [-1.91, 2.06, 46.49], [-1.91, 5.13, 44.1], [-3.47, 0.52, 44.18], [-3.47, 0.52, 41.92], [-5.02, -1.02, 41.92], [-1.91, 5.13, 39.64], [-3.47, 0.52, 39.71], [-3.47, 0.5, 37.49], [-1.91, 5.13, 37.4], [-1.91, 5.13, 35.31], [-3.46, 0.52, 35.13], [-3.46, 3.59, 46.25], [-1.91, 5.13, 46.49], [-1.91, 2.06, 44.1], [-3.47, 3.59, 44.18], [-3.47, 3.59, 41.92], [-5.02, 2.05, 41.92], [-1.92, 2.06, 39.65], [-3.47, 3.59, 39.71], [-3.47, 3.62, 37.49], [-1.92, 2.06, 37.43], [-1.92, 2.06, 35.36], [-3.46, 3.59, 35.13], [-6.56, 0.52, 46.25], [-5.01, 2.06, 46.49], [-5.02, -1.02, 44.1], [-6.57, 0.52, 44.18], [-6.57, 0.52, 41.92], [-8.12, -1.02, 41.92], [-5.02, -1.01, 39.64], [-6.57, 0.52, 39.71], [-6.57, 0.51, 37.48], [-5.02, -1.01, 37.4], [-5.02, -1.01, 35.3], [-6.57, 0.52, 35.12], [-6.56, 3.59, 46.25], [-5.01, -1.01, 46.49], [-5.02, 2.06, 44.1], [-6.57, 3.59, 44.18], [-6.57, 3.59, 41.92], [-8.12, 2.05, 41.92], [-5.02, 2.06, 39.65], [-6.57, 3.59, 39.71], [-6.57, 3.61, 37.48], [-5.02, 2.06, 37.42], [-5.0, 2.06, 35.35], [-6.57, 3.6, 35.13]], "relaxed_positions_A": [[-8.87, 1.02, 7.27], [-10.64, 2.05, 9.06], [-8.87, 1.02, 10.85], [-10.64, 2.05, 14.33], [-8.86, 1.02, 16.12], [-10.64, 2.05, 17.92], [-8.86, 1.02, 21.45], [-10.64, 2.05, 23.24], [-8.86, 1.02, 25.04], [-10.65, 2.05, 28.54], [-8.89, 1.02, 30.35], [-10.68, 2.05, 32.14], [-5.32, 1.02, 7.27], [-7.1, 2.05, 9.06], [-5.32, 1.02, 10.85], [-7.09, 2.05, 14.33], [-5.32, 1.02, 16.12], [-7.09, 2.05, 17.92], [-5.32, 1.02, 21.45], [-7.09, 2.05, 23.24], [-5.32, 1.02, 25.04], [-7.1, 2.04, 28.56], [-5.34, 1.0, 30.35], [-7.14, 2.06, 32.12], [-7.1, 4.09, 7.27], [-8.87, -1.02, 9.06], [-7.1, 4.09, 10.85], [-8.86, -1.02, 14.33], [-7.09, 4.09, 16.12], [-8.86, -1.02, 17.92], [-7.09, 4.09, 21.45], [-8.86, -1.02, 23.24], [-7.09, 4.09, 25.04], [-8.85, -1.02, 28.55], [-7.07, 4.11, 30.35], [-8.81, -1.02, 32.13], [-1.78, 1.02, 7.27], [-3.55, 2.05, 9.06], [-1.78, 1.02, 10.85], [-3.55, 2.05, 14.33], [-1.77, 1.02, 16.12], [-3.55, 2.05, 17.92], [-1.77, 1.02, 21.45], [-3.55, 2.05, 23.24], [-1.77, 1.02, 25.04], [-3.55, 2.04, 28.57], [-1.76, 0.99, 30.35], [-3.55, 2.06, 32.11], [-3.55, 4.09, 7.27], [-5.33, -1.02, 9.06], [-3.55, 4.09, 10.85], [-5.32, -1.02, 14.33], [-3.55, 4.09, 16.12], [-5.32, -1.02, 17.92], [-3.55, 4.09, 21.45], [-5.32, -1.02, 23.24], [-3.55, 4.09, 25.04], [-5.31, -1.02, 28.53], [-3.54, 4.12, 30.35], [-5.29, -1.03, 32.15], [-10.64, -2.05, 7.27], [-0.01, 2.05, 9.06], [-10.64, -2.05, 10.85], [0.0, 2.05, 14.33], [-10.64, -2.05, 16.12], [0.0, 2.05, 17.92], [-10.64, -2.05, 21.45], [0.0, 2.05, 23.24], [-10.64, -2.05, 25.04], [-12.4, -1.03, 28.56], [-10.61, -2.06, 30.35], [-12.37, -1.01, 32.12], [-0.0, 4.09, 7.27], [-1.78, 5.12, 9.06], [-0.01, 4.09, 10.85], [-1.77, 5.12, 14.33], [0.0, 4.09, 16.12], [-1.77, 5.12, 17.92], [0.0, 4.09, 21.45], [-1.77, 5.12, 23.24], [0.0, 4.09, 25.04], [-1.77, 5.12, 28.53], [-0.01, 4.11, 30.35], [-1.78, 5.11, 32.15], [-9.67, 3.61, 46.19], [-8.12, -1.0, 46.43], [-8.12, 2.07, 44.04], [-9.67, 3.6, 44.12], [-9.67, 3.6, 41.86], [-11.22, 2.07, 41.86], [-8.12, 2.07, 39.57], [-9.67, 3.6, 39.64], [-9.67, 3.6, 37.39], [-8.12, 2.07, 37.36], [-8.09, 2.07, 35.24], [-9.67, 3.6, 35.09], [-9.67, 0.54, 46.19], [-8.12, 2.07, 46.43], [-8.12, -1.0, 44.04], [-9.67, 0.53, 44.12], [-9.67, 0.53, 41.86], [-11.22, -1.0, 41.86], [-8.12, -1.0, 39.57], [-9.67, 0.53, 39.64], [-9.67, 0.53, 37.39], [-8.13, -1.0, 37.36], [-8.14, -1.0, 35.23], [-9.67, 0.53, 35.09], [-0.36, 0.54, 46.19], [-11.22, -1.0, 46.43], [-11.22, 2.07, 44.04], [-0.36, 0.53, 44.12], [-0.36, 0.53, 41.86], [-1.92, 5.14, 41.86], [-11.22, 2.07, 39.58], [-0.36, 0.53, 39.64], [-0.36, 0.52, 37.4], [-11.22, 2.07, 37.36], [-11.2, 2.07, 35.22], [-0.37, 0.53, 35.1], [-0.36, 3.61, 46.19], [-11.22, 2.07, 46.43], [-11.22, -1.0, 44.04], [-0.36, 3.6, 44.12], [-0.36, 3.6, 41.86], [-1.92, 2.07, 41.86], [-11.22, -1.0, 39.57], [-0.36, 3.6, 39.64], [-0.36, 3.62, 37.4], [-11.23, -1.0, 37.36], [-11.25, -1.0, 35.25], [-0.37, 3.6, 35.09], [-3.46, 0.54, 46.19], [-1.91, 2.07, 46.43], [-1.92, 5.14, 44.04], [-3.47, 0.53, 44.12], [-3.47, 0.53, 41.86], [-5.02, -1.0, 41.86], [-1.92, 5.14, 39.58], [-3.47, 0.53, 39.64], [-3.47, 0.51, 37.41], [-1.91, 5.14, 37.36], [-1.91, 5.14, 35.22], [-3.47, 0.53, 35.1], [-3.46, 3.61, 46.19], [-1.91, 5.14, 46.43], [-1.92, 2.07, 44.04], [-3.47, 3.6, 44.12], [-3.47, 3.6, 41.86], [-5.02, 2.07, 41.86], [-1.91, 2.07, 39.57], [-3.47, 3.6, 39.64], [-3.47, 3.62, 37.4], [-1.92, 2.07, 37.36], [-1.92, 2.07, 35.28], [-3.47, 3.6, 35.1], [-6.56, 0.54, 46.19], [-5.01, 2.07, 46.43], [-5.02, -1.0, 44.04], [-6.57, 0.53, 44.12], [-6.57, 0.53, 41.86], [-8.12, -1.0, 41.86], [-5.02, -1.0, 39.58], [-6.57, 0.53, 39.64], [-6.57, 0.52, 37.4], [-5.02, -1.0, 37.36], [-5.03, -1.0, 35.22], [-6.57, 0.53, 35.09], [-6.56, 3.61, 46.19], [-5.01, -1.0, 46.43], [-5.02, 2.07, 44.04], [-6.57, 3.6, 44.12], [-6.57, 3.6, 41.86], [-8.12, 2.07, 41.86], [-5.02, 2.07, 39.57], [-6.57, 3.6, 39.64], [-6.57, 3.61, 37.4], [-5.02, 2.07, 37.36], [-5.0, 2.07, 35.28], [-6.57, 3.6, 35.09]], "largest_force_eV_per_A": 0.026}, "notes_on_the_results": {"known_limit": "Against measurements of liquid metals on crystals with a gap, this method's works of separation did worse than predicting no change. They are those of ideal, clean faces, and can be many times the measured ones, above all on diamond, SiC and nitrides. "}, "run_times": ["structure search with the learned potential PET-MAD and D3 (180 atoms): 226 s on 16 vCPUs (AMD EPYC).", "r²SCAN+rVV10 potentials and edges of a bulk crystal in our DFT code (6 atoms): 4 s on 16 vCPUs (AMD EPYC).", "HSE06 band edges of a bulk crystal in our DFT code (6 atoms): 31 s on 16 vCPUs (Intel Xeon).", "r²SCAN+rVV10 relaxation of a slab in our DFT code, 3 runs (84 to 180 atoms): 137 to 1,715 s each on 16 vCPUs (AMD EPYC, Intel Xeon).", "r²SCAN+rVV10 single point of a slab in our DFT code (180 atoms): 369 s on 60 vCPUs (AMD EPYC).", "r²SCAN+rVV10 single point of a slab in our DFT code, 2 runs (84 to 96 atoms): 104 to 152 s each on 16 vCPUs (AMD EPYC)."]}